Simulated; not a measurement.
{"series": "Thermal ALD from Ni(CO)4 and Si2Cl6 and then H2", "what_changes": "the film or its face", "about": "These values are gathered from the members' own records, and the series may have further members that aren't given here. A pair of members is compared in the methods that have both. The methods disagree on it if two put it in opposite orders, each by more than any stated margin, and it's otherwise too close to tell if one is within that margin. Signs are counted likewise. A percentage is null where the mean size is within the margin. Agreement between methods doesn't show that they're right.", "quantities": [{"quantity": "the lowest temperature at which the precursor by itself goes on depositing its metal, or a carbide, nitride, oxide or phosphide of it, in K", "methods_and_checks": ["Our own mean-field simulations of thermal ALD on one face of the film, every 25 °C from 50 to 650 °C, with rate constants from plane-wave DFT: rev-vdW-DF2's structures and vibrations, and each functional's single points. Doses are 10 Pa of the precursor for 2 s and 100 Pa of each co-reactant for 10 s. optB88-vdW is close kin to rev-vdW-DF2, and RPBE has no dispersion, which can give a molecule a false barrier to landing. The model has only the film's own surface and buries free carbon only where a quantity says so, so it can miss the decomposition that ends a real window. It assumes that by-products never return, so that an uphill cycle can run, that a dose of Si or B limits itself, and that just one layer of a compound film can react in a cycle, and mixes freely. It also assumes that H and a co-reactant's own species don't crowd the precursor's, though in DFT's layers they do. Many windows rest on that, so a note gives rev-vdW-DF2's value with shared crowding where it differs. Each cycle has its own list of steps, whose choice can change a carbon-bearing precursor's growth hundreds of times, and decide whether there is any. A full layer can jam, since a step's products need their whole size in it, which can give a false lack of growth. Growth can be very sensitive to those sizes: making one residue 7% smaller cut one cycle's a hundredfold, and giving fragments that differ only in H their own sizes, in place of one, moved some onsets by over 200 K, in several functionals alike. Growth counts as the film's where it's near its composition, the precursor doesn't go on depositing with its residues, and no one foreign solid stays favoured, with over one atom a nm² of its foreign elements on the face, through all the doses (in unlimited growth, the precursor's) of the last cycle, or of most of the last ones where they swing. One usually is after some dose, so a real film may be impure. Growth doesn't count as self-limited where a longer dose of the precursor, or of a co-reactant with Al or Zn, was found to raise the deposit steeply, to several layers. All four functionals put every checked deposition from a halide, a carbonyl or RuO4 too far uphill, by about half of its enthalpy's mean size, so a lack of growth, or etching, may be false even where they agree. This model missed our pass mark against published processes (70% of each outcome right, and temperatures within 50 K, better than guessing their median and 75% in order). So did an earlier version, whose cases guided its changes. It ran at its own doses, on flat faces, and is fitted to no case, but wasn't built blind to any. Growth counted, self-limited or not, at any temperature that the paper tried, unless one foreign solid stayed favoured. The figures are rev-vdW-DF2's. Its new cases are too few for a pass. Of 6 processes that grew the metal, it grew it in 3, but all of those are just old cases with one more dose. In 6 that grew an oxide or a nitride, it grew no metal, but nothing else either. For 7 precursors, its temperatures of decomposition were a mean 219 K from the published ones (42% of the absolute temperature; +162 K with its sign), or 120 K (23%; +40 K) if their carbon can become graphite, against 85 K for guessing their median. Many of the published ones are only upper bounds, and one is disputed. On the old cases, which are no test of the changes, it grew the metal in 19 of the 24 that did (RPBE in 4, and rev-vdW-DF2 in 2 if every adsorbate crowds every other), and wrongly in 3 of the 11 that didn't. It was off by 78 K (16%; +58 K) in 18 lowest reported temperatures of growth, against 47 K for guessing, and by 267 K (50%; +255 K) in 8 of decomposition, or 126 K (24%; +37 K) with graphite, against 86 K. Temperatures outside 50 to 650 °C count as those ends, and without graphite 9 of the 15 precursors didn't decompose below 650 °C. Most of the processes that grew the metal burn the ligands of Ru, Rh or Ir, and none confirms the model's growth from a chloride, or of a silicide or an aluminide. The model also missed our pass mark on published processes for Co, Cu, Ni, Pt, W and four nitrides, with no silicide or aluminide among them. They were listed beforehand, but the model was then changed after runs on closely related cycles, and a few weren't calculated. In rev-vdW-DF2 it grew the metal in 13 of 15 that did (7 if every adsorbate crowds every other, and 4 in RPBE), though two of those were only a Cu precursor's own decomposition. The count stayed at 13 until more of nitrogen's steps were added, which made it 14, but that came after these results had been seen, so the gain is no test. It grew the metal in just 2 of 12 more that had been set aside as poorer tests. It grew a conducting nitride in 2 of 10 that did, and only from 450 °C. Of 28 that gave an oxide, another nitride or nothing, it wrongly grew the conductor in 11 (4 with that crowding), and nothing in 14. With O₂ or O₃ as the only co-reactant, all 12 processes of Co, Cu, Ni and W really gave oxides, but it gave the metal in 7. It was off by a mean 122 K (23% of the absolute temperature; +89 K with its sign) in 11 lowest reported temperatures of growth, most of all on the nitrides, against 79 K for guessing their median. In 11 temperatures of decomposition, many only bounds and none on Cu or Ni, it was off by 264 K (51%; +264 K), or 135 K (26%; +84 K) with graphite, against 66 K. Those figures count as 650 °C the 2 that didn't grow below that, and the 7 that didn't decompose (1 with graphite)."], "members": [{"member": "NiSi(010)", "note": "Perhaps lower in rev-vdW-DF2 and optB88-vdW. Any metal from the precursor by itself grows at this compound face's rates, though it would soon cover the face, so such growth may be false. The precursor's carbon has no sink in the model's main runs, so any that stays shuts the face, and limits the growth by assumption. A lack of deposition by the precursor alone, or a window's upper end, is therefore no sign that it's stable. In the other limit, if its carbon can also become graphite with no barrier, which may be too easy, the precursor alone first goes on depositing at 50 °C in rev-vdW-DF2. Only bare C atoms and chains become graphite, so any other fragments can jam the face, and delay that by over 100 K. Near or below the simulated amounts of Ni*, DFT's layers rebuild the face or react, so their saturation is unsure, and a real face may go on reacting.", "rev-vdW-DF2": 323.0, "r²SCAN+rVV10": 348.0, "optB88-vdW": 323.0, "RPBE": 598.0}, {"member": "NiSi(111)", "note": "No temperature can be given in RPBE. Any metal from the precursor by itself grows at this compound face's rates, though it would soon cover the face, so such growth may be false. The precursor's carbon has no sink in the model's main runs, so any that stays shuts the face, and limits the growth by assumption. A lack of deposition by the precursor alone, or a window's upper end, is therefore no sign that it's stable. In the other limit, if its carbon can also become graphite with no barrier, which may be too easy, the precursor alone first goes on depositing at 250 °C in rev-vdW-DF2. Only bare C atoms and chains become graphite, so any other fragments can jam the face, and delay that by over 100 K.", "rev-vdW-DF2": 523.0, "r²SCAN+rVV10": 548.0, "optB88-vdW": 548.0}, {"member": "NiSi₂(111)", "note": "No temperature can be given in RPBE. With shared crowding, none. Any metal from the precursor by itself grows at this compound face's rates, though it would soon cover the face, so such growth may be false. The precursor's carbon has no sink in the model's main runs, so any that stays shuts the face, and limits the growth by assumption. A lack of deposition by the precursor alone, or a window's upper end, is therefore no sign that it's stable. In the other limit, if its carbon can also become graphite with no barrier, which may be too easy, the precursor alone first goes on depositing at 275 °C in rev-vdW-DF2. Only bare C atoms and chains become graphite, so any other fragments can jam the face, and delay that by over 100 K. Near or below the simulated amounts of Ni*, DFT's layers rebuild the face or react, so their saturation is unsure, and a real face may go on reacting.", "rev-vdW-DF2": 548.0, "r²SCAN+rVV10": 548.0, "optB88-vdW": 498.0}, {"member": "δ-Ni₂Si(100)", "note": "Perhaps lower in rev-vdW-DF2, r²SCAN+rVV10, optB88-vdW and RPBE. Any metal from the precursor by itself grows at this compound face's rates, though it would soon cover the face, so such growth may be false. The precursor's carbon has no sink in the model's main runs, so any that stays shuts the face, and limits the growth by assumption. A lack of deposition by the precursor alone, or a window's upper end, is therefore no sign that it's stable. In the other limit, if its carbon can also become graphite with no barrier, which may be too easy, the precursor alone first goes on depositing at 50 °C in rev-vdW-DF2. Only bare C atoms and chains become graphite, so any other fragments can jam the face, and delay that by over 100 K.", "rev-vdW-DF2": 323.0, "r²SCAN+rVV10": 323.0, "optB88-vdW": 323.0, "RPBE": 323.0}], "agreement": {"margin": 25.0, "all methods but RPBE": {"on_each_member's_sign": {"agree": 4, "disagree": 0}, "on_each_pair's_order": {"agree": 4, "disagree": 0, "too_close_to_tell": 2}}, "all methods": {"on_each_member's_sign": {"agree": 4, "disagree": 0}, "on_each_pair's_order": {"agree": 4, "disagree": 0, "too_close_to_tell": 2}}, "r²SCAN+rVV10 against rev-vdW-DF2": {"on_each_member's_sign": {"agree": 4, "disagree": 0}, "on_each_pair's_order": {"agree": 4, "disagree": 0, "too_close_to_tell": 2}, "mean_difference": 12.5, "mean_absolute_difference_as_percent_of_the_mean_size": 2.9, "mean_absolute_difference_in_changes_between_members_as_percent_of_their_mean_size": 11.4}, "optB88-vdW against rev-vdW-DF2": {"on_each_member's_sign": {"agree": 4, "disagree": 0}, "on_each_pair's_order": {"agree": 4, "disagree": 0, "too_close_to_tell": 2}, "mean_difference": -6.25, "mean_absolute_difference_as_percent_of_the_mean_size": 4.4, "mean_absolute_difference_in_changes_between_members_as_percent_of_their_mean_size": 25.7}, "RPBE against rev-vdW-DF2": {"on_each_member's_sign": {"agree": 2, "disagree": 0}, "on_each_pair's_order": {"agree": 0, "disagree": 0, "too_close_to_tell": 1}, "mean_difference": 138.0, "mean_absolute_difference_as_percent_of_the_mean_size": 42.6, "mean_absolute_difference_in_changes_between_members_as_percent_of_their_mean_size": null}}}, {"quantity": "the lowest temperature at which the precursor by itself goes on depositing if its carbon can also become graphite with no barrier, in K", "methods_and_checks": ["Our own mean-field simulations of thermal ALD on one face of the film, every 25 °C from 50 to 650 °C, with rate constants from plane-wave DFT: rev-vdW-DF2's structures and vibrations, and each functional's single points. Doses are 10 Pa of the precursor for 2 s and 100 Pa of each co-reactant for 10 s. optB88-vdW is close kin to rev-vdW-DF2, and RPBE has no dispersion, which can give a molecule a false barrier to landing. The model has only the film's own surface and buries free carbon only where a quantity says so, so it can miss the decomposition that ends a real window. It assumes that by-products never return, so that an uphill cycle can run, that a dose of Si or B limits itself, and that just one layer of a compound film can react in a cycle, and mixes freely. It also assumes that H and a co-reactant's own species don't crowd the precursor's, though in DFT's layers they do. Many windows rest on that, so a note gives rev-vdW-DF2's value with shared crowding where it differs. Each cycle has its own list of steps, whose choice can change a carbon-bearing precursor's growth hundreds of times, and decide whether there is any. A full layer can jam, since a step's products need their whole size in it, which can give a false lack of growth. Growth can be very sensitive to those sizes: making one residue 7% smaller cut one cycle's a hundredfold, and giving fragments that differ only in H their own sizes, in place of one, moved some onsets by over 200 K, in several functionals alike. Growth counts as the film's where it's near its composition, the precursor doesn't go on depositing with its residues, and no one foreign solid stays favoured, with over one atom a nm² of its foreign elements on the face, through all the doses (in unlimited growth, the precursor's) of the last cycle, or of most of the last ones where they swing. One usually is after some dose, so a real film may be impure. Growth doesn't count as self-limited where a longer dose of the precursor, or of a co-reactant with Al or Zn, was found to raise the deposit steeply, to several layers. All four functionals put every checked deposition from a halide, a carbonyl or RuO4 too far uphill, by about half of its enthalpy's mean size, so a lack of growth, or etching, may be false even where they agree. This model missed our pass mark against published processes (70% of each outcome right, and temperatures within 50 K, better than guessing their median and 75% in order). So did an earlier version, whose cases guided its changes. It ran at its own doses, on flat faces, and is fitted to no case, but wasn't built blind to any. Growth counted, self-limited or not, at any temperature that the paper tried, unless one foreign solid stayed favoured. The figures are rev-vdW-DF2's. Its new cases are too few for a pass. Of 6 processes that grew the metal, it grew it in 3, but all of those are just old cases with one more dose. In 6 that grew an oxide or a nitride, it grew no metal, but nothing else either. For 7 precursors, its temperatures of decomposition were a mean 219 K from the published ones (42% of the absolute temperature; +162 K with its sign), or 120 K (23%; +40 K) if their carbon can become graphite, against 85 K for guessing their median. Many of the published ones are only upper bounds, and one is disputed. On the old cases, which are no test of the changes, it grew the metal in 19 of the 24 that did (RPBE in 4, and rev-vdW-DF2 in 2 if every adsorbate crowds every other), and wrongly in 3 of the 11 that didn't. It was off by 78 K (16%; +58 K) in 18 lowest reported temperatures of growth, against 47 K for guessing, and by 267 K (50%; +255 K) in 8 of decomposition, or 126 K (24%; +37 K) with graphite, against 86 K. Temperatures outside 50 to 650 °C count as those ends, and without graphite 9 of the 15 precursors didn't decompose below 650 °C. Most of the processes that grew the metal burn the ligands of Ru, Rh or Ir, and none confirms the model's growth from a chloride, or of a silicide or an aluminide. The model also missed our pass mark on published processes for Co, Cu, Ni, Pt, W and four nitrides, with no silicide or aluminide among them. They were listed beforehand, but the model was then changed after runs on closely related cycles, and a few weren't calculated. In rev-vdW-DF2 it grew the metal in 13 of 15 that did (7 if every adsorbate crowds every other, and 4 in RPBE), though two of those were only a Cu precursor's own decomposition. The count stayed at 13 until more of nitrogen's steps were added, which made it 14, but that came after these results had been seen, so the gain is no test. It grew the metal in just 2 of 12 more that had been set aside as poorer tests. It grew a conducting nitride in 2 of 10 that did, and only from 450 °C. Of 28 that gave an oxide, another nitride or nothing, it wrongly grew the conductor in 11 (4 with that crowding), and nothing in 14. With O₂ or O₃ as the only co-reactant, all 12 processes of Co, Cu, Ni and W really gave oxides, but it gave the metal in 7. It was off by a mean 122 K (23% of the absolute temperature; +89 K with its sign) in 11 lowest reported temperatures of growth, most of all on the nitrides, against 79 K for guessing their median. In 11 temperatures of decomposition, many only bounds and none on Cu or Ni, it was off by 264 K (51%; +264 K), or 135 K (26%; +84 K) with graphite, against 66 K. Those figures count as 650 °C the 2 that didn't grow below that, and the 7 that didn't decompose (1 with graphite)."], "members": [{"member": "NiSi(010)", "note": "Perhaps lower in rev-vdW-DF2 and optB88-vdW. Any metal from the precursor by itself grows at this compound face's rates, though it would soon cover the face, so such growth may be false. The precursor's carbon has no sink in the model's main runs, so any that stays shuts the face, and limits the growth by assumption. A lack of deposition by the precursor alone, or a window's upper end, is therefore no sign that it's stable. In the other limit, if its carbon can also become graphite with no barrier, which may be too easy, the precursor alone first goes on depositing at 50 °C in rev-vdW-DF2. Only bare C atoms and chains become graphite, so any other fragments can jam the face, and delay that by over 100 K. Near or below the simulated amounts of Ni*, DFT's layers rebuild the face or react, so their saturation is unsure, and a real face may go on reacting.", "rev-vdW-DF2": 323.0, "r²SCAN+rVV10": 348.0, "optB88-vdW": 323.0, "RPBE": 598.0}, {"member": "NiSi(111)", "note": "No temperature can be given in RPBE. Any metal from the precursor by itself grows at this compound face's rates, though it would soon cover the face, so such growth may be false. The precursor's carbon has no sink in the model's main runs, so any that stays shuts the face, and limits the growth by assumption. A lack of deposition by the precursor alone, or a window's upper end, is therefore no sign that it's stable. In the other limit, if its carbon can also become graphite with no barrier, which may be too easy, the precursor alone first goes on depositing at 250 °C in rev-vdW-DF2. Only bare C atoms and chains become graphite, so any other fragments can jam the face, and delay that by over 100 K.", "rev-vdW-DF2": 523.0, "r²SCAN+rVV10": 548.0, "optB88-vdW": 548.0}, {"member": "NiSi₂(111)", "note": "No temperature can be given in RPBE. With shared crowding, none. Any metal from the precursor by itself grows at this compound face's rates, though it would soon cover the face, so such growth may be false. The precursor's carbon has no sink in the model's main runs, so any that stays shuts the face, and limits the growth by assumption. A lack of deposition by the precursor alone, or a window's upper end, is therefore no sign that it's stable. In the other limit, if its carbon can also become graphite with no barrier, which may be too easy, the precursor alone first goes on depositing at 275 °C in rev-vdW-DF2. Only bare C atoms and chains become graphite, so any other fragments can jam the face, and delay that by over 100 K. Near or below the simulated amounts of Ni*, DFT's layers rebuild the face or react, so their saturation is unsure, and a real face may go on reacting.", "rev-vdW-DF2": 548.0, "r²SCAN+rVV10": 548.0, "optB88-vdW": 498.0}, {"member": "δ-Ni₂Si(100)", "note": "Perhaps lower in rev-vdW-DF2, r²SCAN+rVV10, optB88-vdW and RPBE. Any metal from the precursor by itself grows at this compound face's rates, though it would soon cover the face, so such growth may be false. The precursor's carbon has no sink in the model's main runs, so any that stays shuts the face, and limits the growth by assumption. A lack of deposition by the precursor alone, or a window's upper end, is therefore no sign that it's stable. In the other limit, if its carbon can also become graphite with no barrier, which may be too easy, the precursor alone first goes on depositing at 50 °C in rev-vdW-DF2. Only bare C atoms and chains become graphite, so any other fragments can jam the face, and delay that by over 100 K.", "rev-vdW-DF2": 323.0, "r²SCAN+rVV10": 323.0, "optB88-vdW": 323.0, "RPBE": 323.0}], "agreement": {"margin": 25.0, "all methods but RPBE": {"on_each_member's_sign": {"agree": 4, "disagree": 0}, "on_each_pair's_order": {"agree": 4, "disagree": 0, "too_close_to_tell": 2}}, "all methods": {"on_each_member's_sign": {"agree": 4, "disagree": 0}, "on_each_pair's_order": {"agree": 4, "disagree": 0, "too_close_to_tell": 2}}, "r²SCAN+rVV10 against rev-vdW-DF2": {"on_each_member's_sign": {"agree": 4, "disagree": 0}, "on_each_pair's_order": {"agree": 4, "disagree": 0, "too_close_to_tell": 2}, "mean_difference": 12.5, "mean_absolute_difference_as_percent_of_the_mean_size": 2.9, "mean_absolute_difference_in_changes_between_members_as_percent_of_their_mean_size": 11.4}, "optB88-vdW against rev-vdW-DF2": {"on_each_member's_sign": {"agree": 4, "disagree": 0}, "on_each_pair's_order": {"agree": 4, "disagree": 0, "too_close_to_tell": 2}, "mean_difference": -6.25, "mean_absolute_difference_as_percent_of_the_mean_size": 4.4, "mean_absolute_difference_in_changes_between_members_as_percent_of_their_mean_size": 25.7}, "RPBE against rev-vdW-DF2": {"on_each_member's_sign": {"agree": 2, "disagree": 0}, "on_each_pair's_order": {"agree": 0, "disagree": 0, "too_close_to_tell": 1}, "mean_difference": 138.0, "mean_absolute_difference_as_percent_of_the_mean_size": 42.6, "mean_absolute_difference_in_changes_between_members_as_percent_of_their_mean_size": null}}}, {"quantity": "the width of the film's window of self-limited growth up to 400 °C, in K (25 for each temperature in it)", "methods_and_checks": ["Our own mean-field simulations of thermal ALD on one face of the film, every 25 °C from 50 to 650 °C, with rate constants from plane-wave DFT: rev-vdW-DF2's structures and vibrations, and each functional's single points. Doses are 10 Pa of the precursor for 2 s and 100 Pa of each co-reactant for 10 s. optB88-vdW is close kin to rev-vdW-DF2, and RPBE has no dispersion, which can give a molecule a false barrier to landing. The model has only the film's own surface and buries free carbon only where a quantity says so, so it can miss the decomposition that ends a real window. It assumes that by-products never return, so that an uphill cycle can run, that a dose of Si or B limits itself, and that just one layer of a compound film can react in a cycle, and mixes freely. It also assumes that H and a co-reactant's own species don't crowd the precursor's, though in DFT's layers they do. Many windows rest on that, so a note gives rev-vdW-DF2's value with shared crowding where it differs. Each cycle has its own list of steps, whose choice can change a carbon-bearing precursor's growth hundreds of times, and decide whether there is any. A full layer can jam, since a step's products need their whole size in it, which can give a false lack of growth. Growth can be very sensitive to those sizes: making one residue 7% smaller cut one cycle's a hundredfold, and giving fragments that differ only in H their own sizes, in place of one, moved some onsets by over 200 K, in several functionals alike. Growth counts as the film's where it's near its composition, the precursor doesn't go on depositing with its residues, and no one foreign solid stays favoured, with over one atom a nm² of its foreign elements on the face, through all the doses (in unlimited growth, the precursor's) of the last cycle, or of most of the last ones where they swing. One usually is after some dose, so a real film may be impure. Growth doesn't count as self-limited where a longer dose of the precursor, or of a co-reactant with Al or Zn, was found to raise the deposit steeply, to several layers. All four functionals put every checked deposition from a halide, a carbonyl or RuO4 too far uphill, by about half of its enthalpy's mean size, so a lack of growth, or etching, may be false even where they agree. This model missed our pass mark against published processes (70% of each outcome right, and temperatures within 50 K, better than guessing their median and 75% in order). So did an earlier version, whose cases guided its changes. It ran at its own doses, on flat faces, and is fitted to no case, but wasn't built blind to any. Growth counted, self-limited or not, at any temperature that the paper tried, unless one foreign solid stayed favoured. The figures are rev-vdW-DF2's. Its new cases are too few for a pass. Of 6 processes that grew the metal, it grew it in 3, but all of those are just old cases with one more dose. In 6 that grew an oxide or a nitride, it grew no metal, but nothing else either. For 7 precursors, its temperatures of decomposition were a mean 219 K from the published ones (42% of the absolute temperature; +162 K with its sign), or 120 K (23%; +40 K) if their carbon can become graphite, against 85 K for guessing their median. Many of the published ones are only upper bounds, and one is disputed. On the old cases, which are no test of the changes, it grew the metal in 19 of the 24 that did (RPBE in 4, and rev-vdW-DF2 in 2 if every adsorbate crowds every other), and wrongly in 3 of the 11 that didn't. It was off by 78 K (16%; +58 K) in 18 lowest reported temperatures of growth, against 47 K for guessing, and by 267 K (50%; +255 K) in 8 of decomposition, or 126 K (24%; +37 K) with graphite, against 86 K. Temperatures outside 50 to 650 °C count as those ends, and without graphite 9 of the 15 precursors didn't decompose below 650 °C. Most of the processes that grew the metal burn the ligands of Ru, Rh or Ir, and none confirms the model's growth from a chloride, or of a silicide or an aluminide. The model also missed our pass mark on published processes for Co, Cu, Ni, Pt, W and four nitrides, with no silicide or aluminide among them. They were listed beforehand, but the model was then changed after runs on closely related cycles, and a few weren't calculated. In rev-vdW-DF2 it grew the metal in 13 of 15 that did (7 if every adsorbate crowds every other, and 4 in RPBE), though two of those were only a Cu precursor's own decomposition. The count stayed at 13 until more of nitrogen's steps were added, which made it 14, but that came after these results had been seen, so the gain is no test. It grew the metal in just 2 of 12 more that had been set aside as poorer tests. It grew a conducting nitride in 2 of 10 that did, and only from 450 °C. Of 28 that gave an oxide, another nitride or nothing, it wrongly grew the conductor in 11 (4 with that crowding), and nothing in 14. With O₂ or O₃ as the only co-reactant, all 12 processes of Co, Cu, Ni and W really gave oxides, but it gave the metal in 7. It was off by a mean 122 K (23% of the absolute temperature; +89 K with its sign) in 11 lowest reported temperatures of growth, most of all on the nitrides, against 79 K for guessing their median. In 11 temperatures of decomposition, many only bounds and none on Cu or Ni, it was off by 264 K (51%; +264 K), or 135 K (26%; +84 K) with graphite, against 66 K. Those figures count as 650 °C the 2 that didn't grow below that, and the 7 that didn't decompose (1 with graphite)."], "members": [{"member": "NiSi(010)", "note": "Any metal from the precursor by itself grows at this compound face's rates, though it would soon cover the face, so such growth may be false. The precursor's carbon has no sink in the model's main runs, so any that stays shuts the face, and limits the growth by assumption. A lack of deposition by the precursor alone, or a window's upper end, is therefore no sign that it's stable. In the other limit, if its carbon can also become graphite with no barrier, which may be too easy, the precursor alone first goes on depositing at 50 °C in rev-vdW-DF2. Only bare C atoms and chains become graphite, so any other fragments can jam the face, and delay that by over 100 K. At 325 °C in RPBE, where no growth is given, Ni starts to deposit within 200 more cycles, though perhaps not as the pure film. A functional was run so long at one temperature at most, so growth may start late at others too. Near or below the simulated amounts of Ni*, DFT's layers rebuild the face or react, so their saturation is unsure, and a real face may go on reacting.", "rev-vdW-DF2": 0.0, "r²SCAN+rVV10": 0.0, "optB88-vdW": 0.0, "RPBE": 0.0}, {"member": "NiSi(111)", "note": "Any metal from the precursor by itself grows at this compound face's rates, though it would soon cover the face, so such growth may be false. The precursor's carbon has no sink in the model's main runs, so any that stays shuts the face, and limits the growth by assumption. A lack of deposition by the precursor alone, or a window's upper end, is therefore no sign that it's stable. In the other limit, if its carbon can also become graphite with no barrier, which may be too easy, the precursor alone first goes on depositing at 250 °C in rev-vdW-DF2. Only bare C atoms and chains become graphite, so any other fragments can jam the face, and delay that by over 100 K.", "rev-vdW-DF2": 0.0, "r²SCAN+rVV10": 0.0, "optB88-vdW": 0.0, "RPBE": 0.0}, {"member": "NiSi₂(111)", "note": "Any metal from the precursor by itself grows at this compound face's rates, though it would soon cover the face, so such growth may be false. The precursor's carbon has no sink in the model's main runs, so any that stays shuts the face, and limits the growth by assumption. A lack of deposition by the precursor alone, or a window's upper end, is therefore no sign that it's stable. In the other limit, if its carbon can also become graphite with no barrier, which may be too easy, the precursor alone first goes on depositing at 275 °C in rev-vdW-DF2. Only bare C atoms and chains become graphite, so any other fragments can jam the face, and delay that by over 100 K. Near or below the simulated amounts of Ni*, DFT's layers rebuild the face or react, so their saturation is unsure, and a real face may go on reacting.", "rev-vdW-DF2": 0.0, "r²SCAN+rVV10": 0.0, "optB88-vdW": 0.0, "RPBE": 0.0}, {"member": "δ-Ni₂Si(100)", "note": "Any metal from the precursor by itself grows at this compound face's rates, though it would soon cover the face, so such growth may be false. The precursor's carbon has no sink in the model's main runs, so any that stays shuts the face, and limits the growth by assumption. A lack of deposition by the precursor alone, or a window's upper end, is therefore no sign that it's stable. In the other limit, if its carbon can also become graphite with no barrier, which may be too easy, the precursor alone first goes on depositing at 50 °C in rev-vdW-DF2. Only bare C atoms and chains become graphite, so any other fragments can jam the face, and delay that by over 100 K.", "rev-vdW-DF2": 0.0, "r²SCAN+rVV10": 0.0, "optB88-vdW": 0.0, "RPBE": 0.0}], "agreement": {"margin": 25.0, "all methods but RPBE": {"on_each_member's_sign": {"agree": 0, "disagree": 0, "too_close_to_tell": 4}, "on_each_pair's_order": {"agree": 0, "disagree": 0, "too_close_to_tell": 6}}, "all methods": {"on_each_member's_sign": {"agree": 0, "disagree": 0, "too_close_to_tell": 4}, "on_each_pair's_order": {"agree": 0, "disagree": 0, "too_close_to_tell": 6}}, "r²SCAN+rVV10 against rev-vdW-DF2": {"on_each_member's_sign": {"agree": 0, "disagree": 0, "too_close_to_tell": 4}, "on_each_pair's_order": {"agree": 0, "disagree": 0, "too_close_to_tell": 6}, "mean_difference": 0.0, "mean_absolute_difference_as_percent_of_the_mean_size": null, "mean_absolute_difference_in_changes_between_members_as_percent_of_their_mean_size": null}, "optB88-vdW against rev-vdW-DF2": {"on_each_member's_sign": {"agree": 0, "disagree": 0, "too_close_to_tell": 4}, "on_each_pair's_order": {"agree": 0, "disagree": 0, "too_close_to_tell": 6}, "mean_difference": 0.0, "mean_absolute_difference_as_percent_of_the_mean_size": null, "mean_absolute_difference_in_changes_between_members_as_percent_of_their_mean_size": null}, "RPBE against rev-vdW-DF2": {"on_each_member's_sign": {"agree": 0, "disagree": 0, "too_close_to_tell": 4}, "on_each_pair's_order": {"agree": 0, "disagree": 0, "too_close_to_tell": 6}, "mean_difference": 0.0, "mean_absolute_difference_as_percent_of_the_mean_size": null, "mean_absolute_difference_in_changes_between_members_as_percent_of_their_mean_size": null}}}]}